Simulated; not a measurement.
{"film": "amorphous In–Ga–Zn oxide (In:Ga:Zn = 3:2:1)", "defect": "one added O", "series": "Added O atoms in amorphous In–Ga–Zn oxide (In:Ga:Zn = 3:2:1), from site to site", "method": "Plane-wave PAW DFT in our DFT code, at the one k-point (¼, ¼, ¼) and at the film's own fixed lattice. r²SCAN found the structures, with the middle of a smooth cutoff at 330 eV in the searches and then at 540 eV. HSE06, DD-PBE0 and HISS are single points at those structures, at 510 eV. DD-PBE0 has 1/ε∞ = 0.267 of exact exchange, by the film's calculated ε∞, and HISS is a double range-separated hybrid. An even number of electrons was relaxed without spin, and then tested for a lower magnetic state in r²SCAN, but in the hybrids only at a peroxide's saddles with a narrow gap. \"HSE06, relaxed\" is no single point, but has each structure converged again in HSE06. At each charge DFT relaxed starting structures about the site. Where a first round of those gave a form of the wanted sort, with an even number of electrons, a learned potential proposed more. The lowest form of that sort was taken, which needn't be the lowest in the cell. Where hops were searched, it then settled, step by step, into any lower minimum that it reaches with its charge kept, either over less than 0.2 eV or, if that minimum is no hop away, by a way no higher than its lowest hop. The film wasn't annealed about it. At −2 the added O is an oxide ion like the rest, and is taken to be the one that is left over when all O are matched to the perfect film's sites by the least movement. At 0 two O are bonded, as a peroxide. The first starts lay within about 3.5 Å of the chosen O, and were followed wherever they relaxed to. The charge −1, which has one hole within 4.2 Å of the added O, was searched from their forms. A single hole counts as trapped if two atoms have at least 0.45 of its spin in r²SCAN, by Hirshfeld's moments. r²SCAN tends to spread a hole, and to distort the film too little about it. It may find none where a hybrid would, and the hybrids' single points may bind one too weakly. That, or a missed form, would make the correlation energy U too low. So a hole was also relaxed in HSE06 directly, with the metals pushed back from one O near the defect, and the spin set there. It began from r²SCAN's lowest minimum, or from the form with no hole, and r²SCAN's starts may include its result. In \"HSE06, relaxed\", levels and comparisons between sites take the lower of the two forms, unless that hole went over 4.2 Å away. Where it's over 0.1 eV the lower, those comparisons leave out the other methods' values that involve this charge, as a film's means always do. They leave out those values in every method where HSE06's hole didn't stay at the defect, and r²SCAN's lies over 0.2 eV above one that spread or went elsewhere. A hop moves the defect by over 1.5 Å, or changes which anions are bonded to each other. It keeps its charge all the way, and in r²SCAN has a barrier back of at least 0.15 eV. Ways on which the charge leaves for a band weren't aimed at, and don't count. An oxide ion often moves by pushing on the next, so any O within 3 Å of it may make that move. But where the spare's own place moves no more than 1.5 Å, it's called a rearrangement, and isn't ranked among the ion's hops. A peroxide's paths were searched without spin, so a lower one on which its two holes part would be missed. A hop's barrier is r²SCAN's highest saddle over the start, with no zero-point energy or correction for images. Where it has several, those within 0.1 eV of that one were tested too, and some lower ones, as where its prefactor is large. So was every saddle at which a peroxide's bond is over 1.6 Å long, or shared with a third O, as the hybrids raise those. Its rate adds the waiting time over any of them that lengthens the wait by a quarter or more in some method. An untested one may still be the slowest. A rate is along that one way, and counts no time in any minimum but the start. A hop's end may fall further. A single hop may be undone, so these aren't the activation energies of diffusion. Climbing-image nudged elastic bands (NEBs) ran towards the likeliest neighbouring minima. A saddle was sought at each hump, and any that converged was relaxed down both sides, until saddles, or NEBs with no hump, joined the two ends, or a few rounds had run. The lowest hops found are given, with each sort of end in turn. Rates are from harmonic transition-state theory with quantum modes and no thermal expansion, times Skodje and Truhlar's tunnelling factor for a parabolic barrier. A prefactor is one saddle's rate divided by exp(−barrier/kT), so it includes the zero-point energy, which the barrier leaves out. Every method's rate has r²SCAN's prefactor, in which any other mode within 15 cm⁻¹ of zero counts as 15. The modes are the whole cell's, at the lower cutoff. Structures and charges are r²SCAN's. A way that was still unjoined after a few rounds of NEBs was dropped, unless those put it under every joined hop, in which case more were run. In, Ga and Zn count as bonded to O, F or N within 2.65, 2.35 and 2.5 Å, and to Cl within 0.35 more. Two anions are bonded within 2.1 Å, or 2.3 with Cl. A metal's count of O leaves out an added O₂. Its bond to O is broken or made if it passes that length by 0.15 Å on both sides.", "film's_making": "The film is modelled by 8 cubic, periodic and stoichiometric cells of 174 atoms, with no surface and no hydrogen of their own. A learned potential cooled each from a melt, at 10 K/ps from 1,900 to 700 K, at no pressure. r²SCAN relaxed the cells to zero pressure, though a cube keeps a shear stress of about 1 GPa, and aged them: it put a vacancy (neutral, and +2) or a proton at each O, or a hydride beside each metal atom, relaxed, undid that and relaxed again, and kept any form that was over 0.04 eV lower with no O–O or metal–metal bond. A wider search can still find lower ones. A sputtered or ALD film isn't made so, and its structure may differ.", "known_errors": "At 14 sites of seven such defects in two compositions, r²SCAN's search was repeated with about twice the starts and paths. Two, of F and Cl in an O's place, found lower starts and hadn't ended. Of the others' 14 lowest barriers, eight stayed within 0.05 eV, and six fell, by 3 to 23%, so a lower hop is often missed. Converged again in cells four times as large, in r²SCAN at the lower cutoff, 13 barriers moved by 0.06 eV (root mean square; 4% of their mean), and one of them by about 20%. Another, which moves 26 atoms, didn't converge there. At the same structures, 94 r²SCAN barriers, none of them O₂'s, differed in VASP by 0.05 eV (root mean square; 4% of their mean), and the oxide ion's by 9%. Against the RPA at the same structures, 131 barriers of F, Cl, N₂ and the oxide ion differed by 8% in r²SCAN, 4% in HSE06, 5% in DD-PBE0 and 14% in HISS (root mean squares, over their mean of 1.3 eV). But 31 of a peroxide were on average 5% under the RPA's in r²SCAN, and 28% over it in HSE06, 33% in DD-PBE0 and 55% in HISS. These defects' prefactors weren't tested, and nor was the harmonic approximation.", "lab_check": "We know of no measured barrier or rate that is surely this defect's, so these values are unchecked.", "cell": {"atoms": "In36 Ga24 Zn12 O102", "side_Å": 13.08, "film's_density_g/cm³": 6.15}, "site": "cell 2, site 109, an O that was chosen at random, apart from its cell's others", "charges": [{"charge": "−2", "start": {"it_is": "an oxide ion", "its_anions": [{"atom": "O", "its_metals_(and_how_many_O_each_has)": "Ga at 1.87 Å (5 O), Ga at 2.03 Å (5 O), In at 2.17 Å (7 O), In at 2.53 Å (6 O)", "Bader_charge_e": -1.32}]}, "other_charges'_lowest_forms,_with_electrons_at_the_conduction_edge": {"0": {"away_Å": 6.8, "over_this_start,_with_that_move_but_no_barrier_eV": {"r²SCAN": 1.54, "HSE06": 1.66, "DD-PBE0": 2.37, "HISS": 2.26, "HSE06, relaxed": 1.71}}, "−1": {"away_Å": 0.3, "over_this_start,_with_that_move_but_no_barrier_eV": {"r²SCAN": 1.04, "HSE06": 1.27, "DD-PBE0": 1.63, "HISS": 1.62, "HSE06, relaxed": 1.29}}}, "search": "22 relaxations at neighbouring places, 22 NEBs and 24 saddles, some of which may be the same", "hops": [{"hop": "the spare oxide ion moves on", "the_spare's_place_moves,_whichever_O_takes_it,_by_Å": 8.77, "saddles_on_the_way": 5, "film's_change": {"furthest_move": "O by 2.85 Å", "move_over_0.5_Å": "11 O, 1 In, 2 Ga and 1 Zn", "bonds_broken": "8 In–O, 4 Ga–O and 5 Zn–O", "bonds_made": "9 In–O, 2 Ga–O and 2 Zn–O"}, "saddle": {"its_unstable_mode_moves_most": "O", "moving_O's_metals": "Ga at 1.95 Å (6 O), In at 2.15 Å (6 O), In at 2.21 Å (6 O)", "atoms_within_3.5_Å_of_the_moving_O_xyz": "O 0.00 0.00 0.00; Ga -0.92 -0.69 1.58; In 1.61 -0.55 -1.31; In -0.21 2.13 -0.57; Ga -1.92 -0.45 -1.54; O -2.36 -0.88 0.20; O 1.82 1.52 -1.23; O 0.13 0.69 2.61; O -1.26 1.16 -2.17; In 2.01 -0.05 2.14; O 0.67 -1.88 2.19; O 2.73 -1.16 0.49; O 1.10 3.08 0.83; O 1.16 -2.54 -1.94", "imaginary_wavenumber_cm⁻¹": 82}, "end": {"it_is": "an oxide ion", "its_anions": [{"atom": "O", "its_metals_(and_how_many_O_each_has)": "Ga at 1.89 Å (5 O), Ga at 1.95 Å (6 O), In at 2.11 Å (6 O)", "Bader_charge_e": -1.32}]}, "end_over_the_start_eV": {"r²SCAN": 0.47, "HSE06": 0.45, "DD-PBE0": 0.45, "HISS": 0.39, "HSE06, relaxed": 0.47}, "barrier_eV": {"r²SCAN": 0.7, "HSE06": 0.75, "DD-PBE0": 0.76, "HISS": 0.84, "HSE06, relaxed": 0.77}, "barrier's_range_across_methods": {"eV": 0.14, "percent_of_their_mean": 19}, "zero-point_change_eV": -0.03, "other_saddles_that_slow_it": [{"over_r²SCAN's_highest_eV": {"r²SCAN": -0.03, "HSE06": -0.01, "DD-PBE0": -0.02, "HISS": -0.05}, "imaginary_wavenumber_cm⁻¹": 58, "zero-point_change_eV": -0.01, "prefactor_THz": {"100 °C": 0.53, "250 °C": 0.51, "400 °C": 0.49}}, {"over_r²SCAN's_highest_eV": {"r²SCAN": -0.06, "HSE06": -0.07, "DD-PBE0": -0.08, "HISS": -0.12}, "imaginary_wavenumber_cm⁻¹": 53, "zero-point_change_eV": -0.01, "prefactor_THz": {"100 °C": 0.65, "250 °C": 0.61, "400 °C": 0.59}}], "rates": {"100 °C": {"prefactor_THz": 2.6, "log10_of_the_rate_per_second": {"r²SCAN": 2.4, "HSE06": 1.7, "DD-PBE0": 1.5, "HISS": 0.7, "HSE06, relaxed": 1.3}, "range_in_decades": 1.7}, "250 °C": {"prefactor_THz": 2.3, "log10_of_the_rate_per_second": {"r²SCAN": 5.0, "HSE06": 4.5, "DD-PBE0": 4.3, "HISS": 3.8, "HSE06, relaxed": 4.2}, "range_in_decades": 1.2}, "400 °C": {"prefactor_THz": 2.2, "log10_of_the_rate_per_second": {"r²SCAN": 6.4, "HSE06": 6.0, "DD-PBE0": 5.9, "HISS": 5.5, "HSE06, relaxed": 5.8}, "range_in_decades": 0.9}}, "notes": ["Its rates count the other saddles given too, while the barrier and the prefactor beside them are those of r²SCAN's highest alone. A height over it is from single points at both saddles, as the search left them, with spin tested only at a narrow gap. Relaxed HSE06 takes HSE06's.", "Much of the cell rearranges on the way, so its barrier and prefactor may depend strongly on the cell's size."]}, {"hop": "the spare oxide ion moves on", "the_spare's_place_moves,_whichever_O_takes_it,_by_Å": 6.53, "saddles_on_the_way": 2, "film's_change": {"furthest_move": "O by 1.87 Å", "move_over_0.5_Å": "11 O, 2 Zn, 3 In and 4 Ga", "bonds_broken": "5 In–O, 3 Ga–O and 1 Zn–O", "bonds_made": "8 In–O, 2 Ga–O and 2 Zn–O"}, "saddle": {"its_unstable_mode_moves_most": "O", "moving_O's_metals": "In at 2.11 Å (5 O), In at 2.19 Å (6 O), In at 2.30 Å (6 O), In at 2.34 Å (6 O)", "atoms_within_3.5_Å_of_the_moving_O_xyz": "O 0.00 0.00 0.00; In 1.86 0.88 -0.44; In 0.21 -0.48 2.13; In -2.10 -0.02 -0.95; In 0.67 -1.82 -1.31; O -0.23 -2.29 0.96; O -2.24 1.11 0.85; Ga -1.07 2.42 0.37; O 1.69 -0.15 -2.20; O 0.64 2.69 -0.58; O 2.24 0.57 1.64; O -1.19 1.41 -2.41; O -1.48 -1.94 -1.81", "imaginary_wavenumber_cm⁻¹": 76}, "end": {"it_is": "an oxide ion", "its_anions": [{"atom": "O", "its_metals_(and_how_many_O_each_has)": "In at 2.09 Å (5 O), In at 2.10 Å (5 O), In at 2.31 Å (6 O), In at 2.32 Å (7 O)", "Bader_charge_e": -1.28}]}, "end_over_the_start_eV": {"r²SCAN": 0.9, "HSE06": 1.02, "DD-PBE0": 1.04, "HISS": 1.23}, "barrier_eV": {"r²SCAN": 1.26, "HSE06": 1.33, "DD-PBE0": 1.36, "HISS": 1.5, "HSE06, relaxed": 1.34}, "barrier's_range_across_methods": {"eV": 0.24, "percent_of_their_mean": 18}, "zero-point_change_eV": -0.04, "rates": {"100 °C": {"prefactor_THz": 5.1, "log10_of_the_rate_per_second": {"r²SCAN": -4.3, "HSE06": -5.3, "DD-PBE0": -5.6, "HISS": -7.5, "HSE06, relaxed": -5.4}, "range_in_decades": 3.3}, "250 °C": {"prefactor_THz": 4.2, "log10_of_the_rate_per_second": {"r²SCAN": 0.5, "HSE06": -0.2, "DD-PBE0": -0.4, "HISS": -1.8, "HSE06, relaxed": -0.3}, "range_in_decades": 2.3}, "400 °C": {"prefactor_THz": 3.9, "log10_of_the_rate_per_second": {"r²SCAN": 3.2, "HSE06": 2.6, "DD-PBE0": 2.4, "HISS": 1.4, "HSE06, relaxed": 2.5}, "range_in_decades": 1.8}}, "notes": ["At the end, relaxing in HSE06 led to another structure, with a move of 0.6 Å, so that has no value.", "Much of the cell rearranges on the way, so its barrier and prefactor may depend strongly on the cell's size."]}], "barriers_of_the_other_hops_that_were_found,_in_r²SCAN_at_the_lower_cutoff_eV": [1.29, 1.59, 2.1]}, {"charge": "0", "start": {"it_is": "a peroxide ion", "bonds": ["O–O at 1.477 Å"], "its_anions": [{"atom": "O", "its_metals_(and_how_many_O_each_has)": "In at 2.10 Å (6 O), In at 2.12 Å (5 O)", "Bader_charge_e": -0.7}, {"atom": "O", "its_metals_(and_how_many_O_each_has)": "Zn at 2.18 Å (5 O), In at 2.21 Å (5 O)", "Bader_charge_e": -0.71}]}, "other_charges'_lowest_forms,_with_electrons_at_the_conduction_edge": {"−1": {"away_Å": 6.8, "over_this_start,_with_that_move_but_no_barrier_eV": {"r²SCAN": -0.5, "HSE06": -0.39, "DD-PBE0": -0.75, "HISS": -0.64, "HSE06, relaxed": -0.42}}, "−2": {"away_Å": 6.8, "over_this_start,_with_that_move_but_no_barrier_eV": {"r²SCAN": -1.54, "HSE06": -1.66, "DD-PBE0": -2.37, "HISS": -2.26, "HSE06, relaxed": -1.71}}}, "search": "36 relaxations at neighbouring places, 17 NEBs and 23 saddles, some of which may be the same", "hops": [{"hop": "the O–O bond passes to another pair of O", "saddles_on_the_way": 1, "film's_change": {"furthest_move": "O by 1.35 Å", "move_over_0.5_Å": "1 O, 1 In and 1 Zn", "bonds_broken": "1 In–O and 1 Zn–O", "bonds_made": "1 In–O and 1 Zn–O"}, "saddle": {"its_unstable_mode_moves_most": "O", "bonds": ["O–O at 1.963 Å", "O–O at 1.820 Å"], "its_anions": [{"atom": "O", "its_metals_(and_how_many_O_each_has)": "In at 2.05 Å (6 O), In at 2.05 Å (6 O)", "Bader_charge_e": -1.06}, {"atom": "O", "its_metals_(and_how_many_O_each_has)": "Zn at 1.94 Å (4 O), In at 2.18 Å (6 O), In at 2.23 Å (6 O)", "Bader_charge_e": -1.01}, {"atom": "O", "its_metals_(and_how_many_O_each_has)": "Zn at 2.10 Å (5 O), In at 2.16 Å (4 O), In at 2.56 Å (6 O)", "Bader_charge_e": -0.69}], "moving_O's_metals": "Zn at 2.10 Å (5 O), In at 2.16 Å (4 O), In at 2.56 Å (6 O)", "atoms_within_3.5_Å_of_the_moving_O_xyz": "O 0.00 0.00 0.00; O 0.83 -1.47 0.67; O -0.91 1.36 -1.09; Zn -0.49 0.28 2.02; In 1.67 0.56 -1.25; In -2.47 0.12 -0.65; In 0.18 -2.33 -1.29; O -1.60 -1.43 -1.81; O -2.48 0.40 1.52; Zn 2.43 -0.77 1.53; O 1.03 1.42 2.46; O 2.93 0.82 0.46; O 1.97 -1.36 -1.96; O -0.60 -1.66 2.93", "imaginary_wavenumber_cm⁻¹": 286}, "end": {"it_is": "a peroxide ion", "bonds": ["O–O at 1.481 Å"], "its_anions": [{"atom": "O", "its_metals_(and_how_many_O_each_has)": "Zn at 2.03 Å (5 O), In at 2.25 Å (5 O)", "Bader_charge_e": -0.7}, {"atom": "O", "its_metals_(and_how_many_O_each_has)": "Zn at 2.01 Å (4 O), In at 2.19 Å (6 O), In at 2.32 Å (6 O)", "Bader_charge_e": -0.75}]}, "end_over_the_start_eV": {"r²SCAN": 0.45, "HSE06": 0.57, "DD-PBE0": 0.58, "HISS": 0.72, "HSE06, relaxed": 0.56}, "barrier_eV": {"r²SCAN": 1.19, "HSE06": 1.65, "DD-PBE0": 1.71, "HISS": 2.08, "HSE06, relaxed": 1.65}, "barrier's_range_across_methods": {"eV": 0.89, "percent_of_their_mean": 54}, "zero-point_change_eV": -0.07, "rates": {"100 °C": {"prefactor_THz": 310.0, "log10_of_the_rate_per_second": {"r²SCAN": -1.6, "HSE06": -7.8, "DD-PBE0": -8.6, "HISS": -13.6, "HSE06, relaxed": -7.9}, "range_in_decades": 12.0}, "250 °C": {"prefactor_THz": 230.0, "log10_of_the_rate_per_second": {"r²SCAN": 2.9, "HSE06": -1.6, "DD-PBE0": -2.1, "HISS": -5.7, "HSE06, relaxed": -1.6}, "range_in_decades": 8.6}, "400 °C": {"prefactor_THz": 200.0, "log10_of_the_rate_per_second": {"r²SCAN": 5.4, "HSE06": 1.9, "DD-PBE0": 1.5, "HISS": -1.3, "HSE06, relaxed": 1.9}, "range_in_decades": 6.7}}}], "barriers_of_the_other_hops_that_were_found,_in_r²SCAN_at_the_lower_cutoff_eV": [1.27, 1.47, 1.57, 1.68, 1.7, 1.94, 1.96], "notes": ["In r²SCAN, HSE06, DD-PBE0, HISS and relaxed HSE06, another charge's lowest form lies under the top of every hop that was found, so it may sooner change its charge in a film that has free electrons. Doing so in place may take more."]}], "note_on_the_runs": "A run of rough relaxations has up to four, with the time of all and the steps of the longest.", "run_times": ["rough r²SCAN relaxations of a search, in our DFT code, 15 runs (175 atoms): 297 to 962 s each on 4 vCPUs (AMD EPYC, AMD EPYC 9755, Intel Xeon).", "rough r²SCAN bands, with their saddles and descents, in our DFT code, 39 runs (175 atoms): 511 to 5,748 s each on 4 vCPUs (AMD EPYC, AMD EPYC 9755, AMD EPYC 9845, Intel Xeon).", "r²SCAN saddle search and single point, in our DFT code, 3 runs (175 atoms): 208 to 486 s each on 8 vCPUs (AMD EPYC, Intel Xeon).", "single points in HSE06, DD-PBE0, HISS, with the search for lower states, in our DFT code, 6 runs (175 atoms): 42 to 66 s each on one H100.", "HSE06 saddle search and single point, in our DFT code, 3 runs (175 atoms): 30 to 44 s each on one H100.", "r²SCAN relaxation and single point, in our DFT code, 3 runs (175 atoms): 263 to 652 s each on 8 vCPUs (AMD EPYC, Intel Xeon).", "HSE06 relaxation and single point, in our DFT code, 3 runs (175 atoms): 25 to 29 s each on one H100.", "the whole cell's rough r²SCAN force constants, by finite differences, in our DFT code, 7 runs (175 atoms): 195 to 272 s each on one H100.", "single points in r²SCAN, HSE06, DD-PBE0, HISS, with the search for lower states, in our DFT code, 3 runs (175 atoms): 42 to 53 s each on one H100."]}